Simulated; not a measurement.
{"formula": "VNiPt4", "space_group": "Cmmm", "property": "magnetocrystalline anisotropy and orbital moments", "method": {"name": "r²SCAN with spin–orbit coupling, in the projected form, by second variation, summed by tetrahedra", "program": "dft", "known_error": "On 20 ferromagnetic metals in our tests, given their measured structures and orders, it had the measured easy direction for 16 and the anisotropy constant within a factor of two for 10, but another order can reverse its sign. r²SCAN has no unique form for spins that can tilt. On 60 random magnets with small cells, in the DFT code but with smearing, older PAW data and coarser k-meshes, the spin–orbit part in its multicollinear form, which we trust less, differed from the projected form's by a median of 21%, and had the other sign for 6. In the projected form, second variation came within 10% of self-consistent runs for 56 of the 58 of those that had both."}, "notes": ["With so heavy an element, second variation can be a third off a self-consistent result.", "The anisotropy is for 0 K, and includes the dipolar energy. We haven't tested the orbital moments against measurements.", "An element's sites are numbered as they come in the structure.", "The remaining notes are on the crystal's structure and ground state.", "r²SCAN can give a metal moments that are too large, or that the real one lacks, and can choose the wrong order."], "caution": "Some of these results are doubtful; see the notes after them.", "structure": {"cell": {"a": 3.854, "b": 11.361, "c": 3.867}, "sites": [["V", "2a", 0, 0, 0], ["Ni", "2c", 0.5, 0, 0.5], ["Pt", "4i", 0, 0.3481, 0], ["Pt", "4j", 0, 0.1571, 0.5]], "relaxed_in": "r²SCAN", "starting_structure": "a guess, made by putting other elements into another crystal's structure, and relaxing or resizing it with learned potentials"}, "values": {"anisotropy_constant_MJ_per_m3": 0.19, "anisotropy_energy_meV_per_magnetic_atom": 0.1, "easy_axis": "c", "hard_axis": "b", "direction_is_clear_of_the_k_point_error": false, "spin_magnetisation_T": 0.15, "orbital_moments_μB": {"spins along c": {"V": 0.018, "Ni": -0.012, "Pt1": 0.02, "Pt2": 0.018}, "spins along a": {"V": 0.009, "Ni": -0.012, "Pt1": 0.049, "Pt2": 0.015}}}, "ground_state": {"method": "r²SCAN", "program": "dft", "energy_above_hull_meV_per_atom": 0, "magnetic_order": "ferromagnetic"}, "notes_on_the_results": {"notes": ["Spin–orbit coupling is added to the collinear state by second variation. In r²SCAN the spin moments within atomic spheres are V 0.06, Ni 0.72, Pt1 0.11, Pt2 0.07 μB.", "The easiest direction comes out as c. Spins along a cost 0.103 meV per magnetic atom more, and along b, the hardest, 0.678. The barrier between the first two is K = 0.194 MJ/m³, to within about 0.210 from the k-points and how they are summed. K is too near its error, so which direction is easier isn't settled.", "In meV per magnetic atom, the energy along a less that along c is made of −0.120 from spin–orbit coupling in second variation with smearing, +0.222 from removing the smearing and +0.000 from the dipolar fields between the atoms (without a sample's shape). Half the change in each element's spin–orbit energy is V −0.011, Ni +0.072, Pt +0.021. That splits what two elements cause together equally between them, and would add up to the first part if second order were exact. Here the shares add up to +0.081, which is far from it, so they are at best a rough guide to which element causes the anisotropy.", "Orbital moments are means over a site's atoms, projected on orthogonalised (Löwdin) atomic orbitals, in second variation, and positive where parallel to the atom's spin.", "The anisotropy field 2|K|/M would be 3.26 T and the hardness 3.30, but no field, magnetic hardness or energy product is given as a value, since K's sign isn't settled.", "The dipolar part is summed over the spin density of the run without spin–orbit coupling. It leaves out each atom's field on itself, taking an atom to be all the points that lie nearest to it.", "In its projected form, r²SCAN sees the spin density only along the direction that is being tested, so a tilt of the spins away from that direction has no exchange field.", "By the DFT code's own check, second variation's spin–orbit part may be off even in sign, through terms of higher order in the coupling or too coarse a k-mesh.", "The finest k-mesh has 15,552 points. The directions' energies are summed on it by tetrahedra, which have no smearing but converge more slowly with the k-mesh. The density, the spin and orbital moments and the elements' shares have a Gaussian smearing of 0.1 eV. The PAW data and the cutoff, of 627 eV, are the defaults of the DFT code."]}, "run_times": {"this_property": ["r²SCAN single point (6 atoms, 576 k-points, spin-polarised): 36 s on 4 vCPUs (Intel Xeon).", "NumPy and SciPy, dipolar sum over the spin density: 3 s on 4 vCPUs (Intel Xeon).", "r²SCAN single point with force-theorem magnetic anisotropy, continued from the converged state, 2 runs (6 atoms, 576 k-points, spin-polarised): 4.6 min (4,608-point k-mesh for the non-self-consistent bands) and 11 min (15,552-point k-mesh for the non-self-consistent bands) on 4 vCPUs (Intel Xeon).", "Together these used 63 vCPU-minutes."]}}